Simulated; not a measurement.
{"formula": "CaAuGa3", "space_group": "I4mm", "property": "Bader charges", "method": {"name": "r²SCAN, with Bader's analysis of the density", "program": "our DFT code", "known_error": "In our tests on over 100 crystals, our DFT code's and VASP's mean charges of an element differed by 0.01 e in the median, and by about 0.3 e at most, in perchlorates, where our DFT code's match a calculation with all the electrons."}, "notes": ["Sites are numbered by element in the order of the structure's list, and are given only where an element's atoms differ by 0.05 e or more.", "A Bader charge is not an oxidation state: in a salt it's usually smaller, and in an alloy it also counts how the atoms share the space.", "Our own script averages the atoms' charges, and gives any maximum of the density on a bond between two like atoms of a non-metal or metalloid to those atoms.", "Electrons between the atoms, as in an electride, count as an atom's unless the density has a maximum there.", "The values leave out spin–orbit coupling."], "values": {"mean_charges_e": {"Ca": 1.43, "Au": -1.29, "Ga": -0.05}, "charges_of_unlike_sites_e": {"Ga1": -0.34, "Ga2": 0.09}, "mean_basin_volumes_Å3": {"Ca": 14.2, "Au": 27.7, "Ga": 19.0}}, "structure": {"cell": {"a": 4.155, "c": 11.453}, "sites": [["Ca", "2a", 0, 0, 0], ["Au", "2a", 0, 0, 0.3919], ["Ga", "2a", 0, 0, 0.6121], ["Ga", "4b", 0, 0.5, 0.2495]], "relaxed_in": "r²SCAN", "starting_structure": "a guess, made by putting other elements into another crystal's structure, and relaxing or resizing it with learned potentials"}, "ground_state": {"method": "r²SCAN", "program": "our DFT code", "energy_above_hull_meV_per_atom": 0, "magnetic_order": "none"}, "run_times": {"this_property": ["Our DFT code, r²SCAN single point with Bader charges (5 atoms, 864 k-points): 19 s on 4 vCPUs (AMD EPYC)."]}}